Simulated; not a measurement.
{"property": "local vibrational modes of a defect", "host": "monoclinic ZrO₂", "formula": "ZrO2", "defect": "C on a site of O paired with Nb on a site of Zr", "symbol": "C_O–Nb_Zr", "charge": "-2", "space_group_of_the_host": "P2_1/c", "series": ["Local modes of C on a site of O paired with another defect, in monoclinic ZrO₂", "Local modes of C_O–Nb_Zr in monoclinic ZrO₂, by charge", "Local modes of C_O–Nb_Zr(-2) across hosts"], "method": "Every value is calculated by DFT, and not measured, in the plane-wave PAW program VASP 6.6.1, and is in the meta-GGA r²SCAN unless it's under another method's name. The cell has 72 sites, on the lattice of r²SCAN in our DFT code, with one mean-value k-point, a cutoff of 500 eV and the PAW files C_GW_new, Nb_sv_GW, O_GW_new and Zr_sv_GW. Its charge has a uniform background, and its forces no correction for that. Each run began with a rough one in PBEsol, from neutral atoms, whose mismatch in charge can set off a BRMIX warning there. The form and spin that it starts from were the lowest at this charge in HSE06, in a search of many sites, shapes and spins in our DFT code, on an earlier build, in which this charge is stable for some Fermi levels. That leaves out states whose carrier spreads into the host's bands. Such a search misses a lower form in about 4% of cases. r²SCAN relaxed that start, and moved the light atom (C#1) by ±0.02 Å along three axes. The other force constants began as the perfect supercell's in r²SCAN, with guessed springs for new bonds. Those that a local mode needs were then calculated, by further moves along it, until at least 95% of it lay along calculated moves. That analysis is by our own code. To compare methods, the screened hybrid HSE06 and the GGAs PBEsol and RPBE were each set to relax the defect in that cell, and to move one light atom there along its stiffest axis. All keep that one lattice. Each method's own would change its values. There is no dispersion term, spin–orbit coupling, temperature or zero-point expansion of the lattice.", "lab_check": "For modes of heavier atoms, r²SCAN passed a check against 45 measured lines in semiconductors, with none in an oxide. It found no mode for one. Its harmonic values of the rest were 2.0% off on average and 9% at worst, and its changes between defects in one host were 8% off, with the right sign in 269 of the 270 that were over 3%. HSE06 was about 2% off, and PBEsol and RPBE 3 to 4% too low. Over both H and heavier atoms, 45 isotope shifts were 4.6% off. Most of the measured lines were read in abstracts, reviews and tables, and no mode in a gap of the host's bands was among them.", "known_error": "In 95 defects in oxides, nitrides and other crystals with wide gaps, a cell of about twice this size changed local modes by 0.5% on average and 2.6% at most, but for one that relaxed otherwise. A 2×2×2 k-mesh changed those of about 120 defects by 0.2% on average and 3% at most. Harder PAW files at 950 eV changed 115 defects' modes by 0.5% on average and 7% at most. Moving every atom changed three defects' by at most 0.2%. A mode near a band's edge can count as local in one cell and not in another, and one can be missed if it's weakly localised, above all in a gap, or if it lies mostly on a displaced neighbour. Under 1,000 cm⁻¹ HSE06's values, which come from its forces, are now and then rough. ", "definitions": "A local mode here lies outside the perfect crystal's phonon bands (over 1% above their top, or in a gap and 2.5% clear of them), and has at least 30% of its kinetic energy on the light atoms and their neighbours. The defect's other atoms may have modes of their own, which are given apart, and only where they were calculated and lie over 2% above the bands. The point group is that of the atoms within about 3 Å of the defect, to 0.05 Å. Modes that it makes degenerate are given as one, at their mean, since the cell's shape and its k-points can split them, and can lower the point group too. Wavenumbers are harmonic unless they're called anharmonic, and are for each element's commonest isotope. Whether a mode shows in infrared absorption or Raman scattering isn't calculated. A light atom's force constants and own wavenumbers are with every other atom held, along its three principal axes, and aren't lines of a spectrum. Its quartiles are those of the wavenumbers among which its kinetic energy along that axis is shared once all atoms move. Inside the host's bands these are rough, since they rest mostly on the perfect crystal's force constants, and are no sharp lines. A small v is a vacancy.", "structure_in_r²SCAN": {"shape": "One C lies on a 4-fold site of O, with 1 Nb at 2.01 Å, 3 Zr at 2.17 to 2.22 Å and 4 O at 2.67 to 2.75 Å. One Nb lies on a 7-fold site of Zr, with 1 C at 2.01 Å and 6 O at 2.08 to 2.32 Å. Those two atoms are 2.01 Å apart.", "point_group": "C1", "atoms_Å": {"C#1": "0.000 0.000 0.000", "Nb#2": "0.512 1.385 1.369", "Zr#3": "-1.593 -1.121 0.954", "Zr#4": "0.964 -1.555 -1.208", "Zr#5": "-1.169 0.980 -1.615", "O#6": "-0.621 2.581 -0.268", "O#7": "-2.480 -0.485 -0.935"}, "largest_force_left_eV/Å": 0.009}, "electrons_in_r²SCAN": {"net_spin_μB": 1, "moments_in_the_atoms'_spheres_μB": {"Nb#2": 0.6}, "least_gap_within_one_spin_at_the_k_point_eV": 0.61, "energies_of_other_net_spins_above_it_unrelaxed_eV": {"3 μB": 2.65}}, "top_of_the_host's_phonon_bands_in_r²SCAN": "806 cm⁻¹, from the force constants of a perfect cell of 144 sites. Those lack the long-range field of the longest longitudinal optical waves, which may lie higher, or in a gap. Without that field a gap among the optical bands can also close, and a mode in it then isn't listed.", "local_modes": "In r²SCAN none was found about C#1, whose motion is shared among the host's own modes, or only weakly localised.", "light_atoms_in_r²SCAN": [{"atom": "C#1", "neighbours_Å": {"Nb#2": 2.013, "Zr#3": 2.169, "Zr#4": 2.192, "Zr#5": 2.221, "O#6": 2.668, "O#7": 2.694}, "principal_axes": [{"axis": "0.07 0.74 0.67", "force_constant_eV/Å²": 25.1, "own_wavenumber_cm⁻¹": 754, "quartiles_cm⁻¹": [770, 810, 810]}, {"axis": "0.34 0.61 -0.71", "force_constant_eV/Å²": 16.6, "own_wavenumber_cm⁻¹": 613, "quartiles_cm⁻¹": [570, 610, 660]}, {"axis": "0.94 -0.28 0.21", "force_constant_eV/Å²": 13.0, "own_wavenumber_cm⁻¹": 542, "quartiles_cm⁻¹": [460, 540, 580]}]}], "own_wavenumber_of_C#1_along_its_stiffest_axis": {"by_method_cm⁻¹": {"r²SCAN": 754, "HSE06": 765, "PBEsol": 725, "RPBE": 743}, "methods'_range_as_%_of_their_mean": 5.4}, "bonds_by_method_Å": {"C#1–Nb#2": {"r²SCAN": 2.013, "HSE06": 2.019, "PBEsol": 2.01, "RPBE": 2.007}}, "host_crystal": {"primitive_cell_Å": ["5.1534 0.0000 -0.0098", "0.0000 5.2249 0.0000", "-0.8617 0.0000 5.2606"], "supercell_matrices": {"72 sites": [[-1, 1, 1], [-1, -1, 1], [1, 0, 2]]}}, "run_times": ["r²SCAN relaxation, force constants and local modes, in VASP, in the small cell (72 atoms): 3,796 s on 16 vCPUs (AMD EPYC).", "HSE06 relaxation and displacements, in VASP, in the small cell (72 atoms): 6,570 s on 32 vCPUs (AMD EPYC).", "PBEsol relaxation and displacements, in VASP, in the small cell (72 atoms): 1,139 s on 16 vCPUs (AMD EPYC).", "RPBE relaxation and displacements, in VASP, in the small cell (72 atoms): 1,140 s on 16 vCPUs (AMD EPYC).", "r²SCAN single point at another spin, in VASP, in the small cell (72 atoms): 182 s on 16 vCPUs (AMD EPYC)."]}